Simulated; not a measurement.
{"formula": "Zr2CuAl3", "space_group": "R-3m", "property": "magnetic ground state among collinear orders", "method": {"name": "r²SCAN", "program": "dft", "known_error": "On metals with no moment on V to Ni or in an f shell in our tests, it told rightly whether a magnet has a net moment or is an antiferromagnet in 4 of 7, gave moments to 7 of 18 that have no magnetic order, and made weak magnets' moments several times too large. Its competing phases and elements may have used any of our builds. Put on one zero, their energies agreed within 0.13 meV per atom in nine of ten, but about one magnetic run in fifty ended in another state."}, "notes": ["The moments are spins alone, and a site's is that within a sphere whose radius is about 0.4 of its atom's shortest bond."], "caution": "Some of these results are doubtful; see the notes after them.", "structure": {"cell": {"a": 5.311, "c": 12.464}, "sites": [["Zr", "6c", 0, 0, 0.3767], ["Cu", "3a", 0, 0, 0], ["Al", "9d", 0.5, 0, 0.5]], "relaxed_in": "r²SCAN", "starting_structure": "a guess, made by putting other elements into another crystal's structure, and relaxing or resizing it with learned potentials"}, "values": {"magnetic_order": "ferromagnetic", "kind_of_order_is_decided_in_this_method": true, "net_moment_μB_per_formula_unit": 1.47, "magnetisation_T": 0.17, "site_moments_μB": {"Zr": 0.46, "Cu": 0.03}, "spin_polarisation_at_fermi_level_percent": -19, "list_of_orders": [{"order": "parallel spins", "energy_meV_per_magnetic_atom": 0}, {"order": "spins opposed in 1/3 of the Zr–Zr pairs at 3.25 Å and 1/3 at 5.16 Å (0.4 μB on Zr)", "energy_meV_per_magnetic_atom": 10.0}, {"order": "spins opposed in 2/3 of the Zr–Zr pairs at 3.25 Å and 2/3 at 5.16 Å (0.3 μB on Zr)", "energy_meV_per_magnetic_atom": 17.6}, {"order": "spins opposed in none of the Zr–Zr pairs at 3.25 Å and all at 5.16 Å (0.3 μB on only half of the Zr)", "energy_meV_per_magnetic_atom": 18.8}]}, "ground_state": {"method": "r²SCAN", "program": "dft", "energy_above_hull_meV_per_atom": 0}, "notes_on_the_results": {"notes": ["By their coarse meshes of k-points, the list's energies can be several meV off.", "The polarisation is averaged over about 0.1 eV, and is negative since it favours the minority spin.", "Learned potentials relaxed some other structures of this formula and put them higher, and DFT didn't calculate them, so one may still be lower.", "DFT often gives a metal weak moments that the real one lacks, so this one's may not be real.", "This is the lowest state found from 11 collinear starts. The list's distances and energies, per Zr, are from rougher runs with fewer k-points, on the structure relaxed from parallel spins. With the two compared states relaxed and with the full k-points, the best other state lies 8.1 meV per Zr higher. The list leaves out the state without moments, which lies at +24."]}}